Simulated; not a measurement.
{"property": "cleavage", "host": "SiC", "host_structure": "6H", "plane": "(1 0 -1 0)", "series": ["The cleavage of 6H-SiC", "The cleavage of 6H crystals on (1 0 -1 0)"], "definition": "The work of separation is the energy to part the crystal at a cut, per unit area, and so is the sum of the two new faces' energies. The rigid one moves the two sides apart with no atom relaxed, and the traction is its slope with the opening. The cut is the one with the lowest relaxed work that was found in the plane's own cell, and the lowest work also counts any wider cell that was searched. Griffith's toughness is the stress intensity at which a sharp mode-I crack on this plane releases the lowest work, by anisotropic elasticity in plane strain. It is given as a range over the directions of the crack's front. It leaves out lattice trapping and plastic flow, so a ductile metal's real toughness is far higher. The z axis is the plane's normal, so a slab's upper face is (1 0 -1 0).", "method": "r²SCAN in VASP 6.6.1 (a patched build), on 72 atoms that are 16.0 Å thick, in a cell of 3.08 × 15.10 Å, with about 12.5 Å of vacuum once they're apart. The learned potential PET-MAD ranked 21 cuts of the plane's own cell, and searched the lowest for other forms, in 184 relaxations from shakes and bursts of heat. No wider cell was searched. r²SCAN then relaxed the starts that are listed, and every value and structure here is DFT's. No atom was added or removed, and a reconstruction of a longer period would be missed. Proposed forms in which a layer peels off were left out, since in a metastable crystal they begin another phase. So were clean faces on which the search's heat or hard shakes had put an atom on another element's site, or sunk one metal below another, which takes diffusion. The slab's middle, with 20 of its atoms, was held as in the crystal. The rest was relaxed on 12 k-points, and the energy is on 32 k-points, with Gaussian smearing of 0.1 eV and, where its faces differ, a dipole correction. A relaxation had that only if the slab has a gap and its two vacuum levels differ by over 1 eV. The closed cell has the same points in the plane, and its cut was opened by lengthening its third vector, with fewer points along that as it opens. All values are from plane waves to 600 eV and the PAW datasets Si and C_GW_new. Stresses were corrected for the basis's Pulay stress. Moments, parallel on each face, were tried on the atoms that lose bonds, in the rigid cut and in any low slab with a gap under 0.6 eV. A magnetic state is given if it's over 4 meV lower, so where moments are just setting in, a traction can be too high by a few per cent of the peak. PBEsol and r²SCAN+rVV10 repeated the key energies, and the traction at r²SCAN's peak, as single points on its structures, strained to their own lattices, but for r²SCAN+rVV10, which is on r²SCAN's. HSE06 repeated the relaxed work on the unstrained structures and 5 k-points, with r²SCAN's change to the finer mesh added. The other functionals had the starting moments of r²SCAN's magnetic states, and tried no others. Bader's charges are from critic2. Neighbours are listed out to 2.30 Å, or to 1.22 times the nearest one's distance if that is more, and gaps are those on the k-mesh. There is no spin–orbit coupling, zero-point motion or temperature.", "known_errors": "On the cases calculated so far, the main method missed its check against published measurements, most of them taken from abstracts or at second hand: Griffith's toughness was off by 31% (0.18 MPa√m) at the median of 37 measured planes of brittle crystals, and too low in 25, and the order was right in 92% of the pairs whose measurements differ by over 30%. The plane of lowest toughness was one that is seen to cleave most readily in 36 of 47 crystals. In a sample of planes, a finer k-mesh or a thicker slab moved the work by under 1%, but by 3% where a face reconstructs deeply. Single points in a second code, our DFT code, on the same structures gave most works within 2%, and all within about 4%. With dispersion a slab still attracts its images: twice the vacuum raised such functionals' works by up to 0.013 J/m², which is 3% of a layered crystal's. A harder search of the wider cells was then added wherever a wider form competes, except in metallic elements, but such a plane may have a still lower one. The traction is that of the cut of the lowest rigid work, and on the learned potential another cut's peak is over 10% lower in 4% of planes.", "doubts": ["Some of these results are doubtful; see the notes after them."], "rigid_work_of_separation_J_per_m2": {"r2SCAN": 7.7, "PBEsol": 7.68, "r2SCAN+rVV10": 7.99}, "relaxed_work_of_separation_J_per_m2": {"r2SCAN": 6.82, "PBEsol": 6.83, "r2SCAN+rVV10": 7.28, "HSE06": 6.84}, "agreement_on_the_lowest_work": "The methods span 0.46 J/m², or 7% of their mean size.", "peak_traction_GPa": {"r2SCAN": 57.2, "PBEsol": 55.4, "r2SCAN+rVV10": 58.1}, "agreement_on_the_traction": "The methods span 2.7 GPa, or 5% of their mean size.", "opening_at_the_peak_r2SCAN_ang": 0.54, "Griffith_toughness_r2SCAN_MPa_sqrt_m": [1.81, 1.85], "stiffness_along_the_normal_r2SCAN_GPa": 525, "cut": {"bonds_broken_in_the_cell": "4 Si–C of 1.88 Å, 2 Si–C of 1.89 Å", "outermost_atoms": "1 Si + 1 C on both faces", "shape": "it shares one atomic plane's atoms between the sides", "bonds_broken_per_nm2": 12.9, "rigid_work_per_broken_bond_r2SCAN_eV": 3.72}, "perfect_crystal_r2SCAN": {"space_group": "P6_3mc (186)", "conventional_cell_to_which_the_indices_refer": {"a_ang": 3.077, "c_ang": 15.102, "gamma": 120.0}, "gap_eV": 2.4, "atoms": [{"element": "Si", "neighbours_ang": "4 C at 1.885", "bader_charge_e": 2.76}, {"element": "C", "neighbours_ang": "4 Si at 1.885", "bader_charge_e": -2.76}]}, "rigid_opening_r2SCAN": {"columns": ["opening_ang", "energy_J_per_m2", "traction_GPa", "gap_eV", "largest_moment_muB"], "rows": ["0 | 0.0 | 0.01 | 2.4 | –", "0.15 | 0.282 | 33.9 | 2.36 | –", "0.3 | 0.929 | 50.3 | 2.26 | –", "0.45 | 1.737 | 56.4 | 2.07 | –", "0.54 | 2.25 | 57.2 | 1.9 | –", "0.6 | 2.592 | 57.0 | 1.77 | –", "0.8 | 3.701 | 53.4 | 1.34 | –", "1.05 | 4.947 | 46.0 | 0.86 | –", "1.4 | 6.318 | 29.6 | 0.34 | 0.27", "1.9 | 7.261 | 11.5 | 0.23 | 0.4", "2.6 | 7.578 | 2.14 | 0.09 | 0.43", "3.6 | 7.624 | 0.37 | 0.24 | 0.44", "apart | 7.704 | – | 0.36 | 0.45"]}, "starts_on_the_coarser_mesh_r2SCAN": [{"start": "the rigid cut", "work_J_per_m2": 7.46}, {"start": "the rigid cut", "cut": {"bonds_broken_in_the_cell": "4 Si–C of 1.88 Å, 4 Si–C of 1.89 Å", "outermost_atoms": "1 Si + 1 C on both faces", "shape": "it shares one atomic plane's atoms between the sides"}, "work_J_per_m2": 8.06}, {"start": "the rigid cut", "cut": {"bonds_broken_in_the_cell": "4 Si–C of 1.88 Å, 4 Si–C of 1.89 Å", "outermost_atoms": "1 C on the upper face and 2 Si + 1 C on the lower", "shape": "it shares one atomic plane's atoms between the sides"}, "work_J_per_m2": 8.82}, {"start": "the potential's lowest", "cut": {"bonds_broken_in_the_cell": "4 Si–C of 1.88 Å, 4 Si–C of 1.89 Å", "outermost_atoms": "1 C on the upper face and 2 Si + 1 C on the lower", "shape": "it shares one atomic plane's atoms between the sides"}, "work_J_per_m2": 7.61}, {"start": "a trial of moments", "work_J_per_m2": 6.82, "ended": "as the one given"}, {"start": "a trial of moments", "cut": {"bonds_broken_in_the_cell": "4 Si–C of 1.88 Å, 4 Si–C of 1.89 Å", "outermost_atoms": "1 Si + 1 C on both faces", "shape": "it shares one atomic plane's atoms between the sides"}, "work_J_per_m2": 7.74}, {"start": "a trial of moments", "cut": {"bonds_broken_in_the_cell": "4 Si–C of 1.88 Å, 4 Si–C of 1.89 Å", "outermost_atoms": "1 C on the upper face and 2 Si + 1 C on the lower", "shape": "it shares one atomic plane's atoms between the sides"}, "work_J_per_m2": 7.4}, {"start": "a trial of moments on every atom", "cut": {"bonds_broken_in_the_cell": "4 Si–C of 1.88 Å, 4 Si–C of 1.89 Å", "outermost_atoms": "1 C on the upper face and 2 Si + 1 C on the lower", "shape": "it shares one atomic plane's atoms between the sides"}, "work_J_per_m2": 7.4}, {"start": "a shake of the best", "work_J_per_m2": 6.85, "ended": "before it had converged"}], "relaxed_slab_r2SCAN": {"slab_gap_eV": 0.0, "work_function_eV": 4.94, "moment_muB_per_cell": 7.83, "outermost_atoms_of_either_face": [{"element": "C", "depth_ang": 0.0, "moved_outwards_ang": -0.1, "moved_sideways_ang": 0.07, "neighbours_ang": "1 Si at 1.716, 2 Si at 1.823", "bader_charge_e": -2.52, "moment_muB": 0.01}, {"element": "Si", "depth_ang": 0.12, "moved_outwards_ang": -0.22, "moved_sideways_ang": 0.11, "neighbours_ang": "1 C at 1.716, 2 C at 1.846", "bader_charge_e": 2.48, "moment_muB": 0.0}, {"element": "Si", "depth_ang": 0.69, "moved_outwards_ang": 0.1, "moved_sideways_ang": 0.0, "neighbours_ang": "2 C at 1.823, 1 C at 1.846, 1 C at 1.970", "bader_charge_e": 2.81, "moment_muB": -0.02}, {"element": "C", "depth_ang": 0.72, "moved_outwards_ang": 0.07, "moved_sideways_ang": 0.09, "neighbours_ang": "2 Si at 1.846, 1 Si at 1.876, 1 Si at 1.992", "bader_charge_e": -2.73, "moment_muB": 0.02}, {"element": "Si", "depth_ang": 0.76, "moved_outwards_ang": 0.02, "moved_sideways_ang": 0.07, "neighbours_ang": "3 C at 1.877", "bader_charge_e": 2.06, "moment_muB": 0.27}], "structure": {"cell_ang": [[3.077, 0.0, 0.0], [0.0, 15.102, 0.0], [0.0, 0.0, 28.5]], "atoms_ang": ["Si 1.539 -10.012 8.099", "Si 1.539 -5.065 7.966", "C 1.539 -11.893 8.000", "C 1.539 -6.901 8.159", "Si 1.539 -0.107 6.470", "Si 3.077 -7.550 8.893", "C 1.539 -1.820 6.354", "C 3.077 -9.425 8.950", "Si 0.000 -2.513 7.043", "Si 0.000 -12.509 7.119", "C 0.000 -4.343 7.280", "C 0.000 -14.384 7.069", "Si 3.077 -10.067 10.719", "Si 3.077 -5.037 10.682", "C 3.077 -11.952 10.684", "C 3.077 -6.925 10.708", "Si 3.077 -0.022 8.918", "Si 4.616 -7.546 11.581", "C 3.077 -1.896 8.913", "C 4.616 -9.443 11.589", "Si 1.539 -2.526 9.786", "Si 1.539 -12.565 9.795", "C 1.539 -4.412 9.806", "C 1.539 -14.452 9.778", "Si 4.616 -10.068 13.357", "Si 4.616 -5.032 13.357", "C 4.616 -11.956 13.357", "C 4.616 -6.919 13.357", "Si 4.616 -0.005 11.578", "Si 6.155 -7.550 14.246", "C 4.616 -1.892 11.578", "C 6.155 -9.443 14.246", "Si 3.077 -2.518 12.469", "Si 3.077 -12.583 12.469", "C 3.077 -4.405 12.469", "C 3.077 -14.470 12.469", "Si 6.155 -10.068 16.022", "Si 6.155 -5.032 16.022", "C 6.155 -11.956 16.022", "C 6.155 -6.919 16.022", "Si 6.155 0.001 14.246", "Si 7.694 -7.556 16.913", "C 6.155 -1.893 14.246", "C 7.694 -9.443 16.913", "Si 4.616 -2.518 15.134", "Si 4.616 -12.583 15.134", "C 4.616 -4.405 15.134", "C 4.616 -14.470 15.134", "Si 7.694 -10.077 18.705", "Si 7.694 -5.015 18.696", "C 7.694 -11.963 18.685", "C 7.694 -6.901 18.714", "Si 7.694 0.005 16.910", "Si 9.232 -7.573 19.573", "C 7.694 -1.892 16.902", "C 9.232 -9.446 19.578", "Si 6.155 -2.516 17.772", "Si 6.155 -12.588 17.809", "C 6.155 -4.401 17.807", "C 6.155 -14.476 17.783", "Si 9.232 -10.064 21.448", "Si 9.232 -4.958 21.372", "C 9.232 -11.894 21.211", "C 9.232 -6.833 21.422", "Si 9.232 0.000 19.598", "Si 10.771 -7.658 22.021", "C 9.232 -1.874 19.541", "C 10.771 -9.371 22.137", "Si 7.694 -2.461 20.392", "Si 7.694 -12.616 20.525", "C 7.694 -4.342 20.491", "C 7.694 -14.452 20.332"]}}, "notes_on_the_results": {"doubts": ["From either of two starts, a single point for PBEsol's value kept under half the moments of the state that it repeats, so it may be another magnetic state's.", "HSE06 ended with another total moment than r²SCAN's, so its value may be another state's.", "The clean slab's relaxation reaches its held middle, whose bonds changed by up to 0.4% and whose forces reach 0.8 eV/Å. So a thicker slab may give a lower work."]}, "run_times": ["r²SCAN relaxation of the crystal, in VASP (12 atoms): 296 s on 32 vCPUs (Intel Xeon).", "a search of cuts and their faces on the learned potential PET-MAD, 2 runs (72 atoms): 852 to 1,108 s each on 16 vCPUs (AMD EPYC, Intel Xeon).", "r²SCAN relaxation of a slab, in VASP, 10 runs (72 atoms): 2,919 to 14,930 s each on 32 vCPUs (AMD EPYC, Intel Xeon).", "r²SCAN relaxation of a slab, from a shake, in VASP (72 atoms): 6,181 s on 32 vCPUs (AMD EPYC).", "r²SCAN single point of a slab, in VASP, 8 runs (72 atoms): 917 to 6,712 s each on 32 vCPUs (AMD EPYC, Intel Xeon).", "r²SCAN single point of the closed cell, in VASP, 2 runs (72 atoms): 127 to 806 s each on 32 vCPUs (AMD EPYC).", "r²SCAN single point of a partly opened cut, in VASP, 11 runs (72 atoms): 651 to 5,795 s each on 32 vCPUs (AMD EPYC, Intel Xeon).", "PBEsol relaxation of the crystal, in VASP (12 atoms): 91 s on 32 vCPUs (AMD EPYC).", "PBEsol single point of the closed cell, in VASP (72 atoms): 397 s on 32 vCPUs (Intel Xeon).", "PBEsol single point of a slab, in VASP, 4 runs (72 atoms): 2,718 to 4,478 s each on 32 vCPUs (AMD EPYC, Intel Xeon).", "PBEsol single point of a partly opened cut, in VASP (72 atoms): 612 s on 32 vCPUs (AMD EPYC).", "r²SCAN+rVV10 single point of the closed cell, in VASP (72 atoms): 553 s on 32 vCPUs (AMD EPYC).", "r²SCAN+rVV10 single point of a slab, in VASP, 4 runs (72 atoms): 3,444 to 4,935 s each on 32 vCPUs (AMD EPYC).", "r²SCAN+rVV10 single point of a partly opened cut, in VASP (72 atoms): 785 s on 32 vCPUs (AMD EPYC).", "HSE06 single point of the closed cell, in VASP (72 atoms): 799 s on 32 vCPUs (AMD EPYC).", "HSE06 single point of a slab, in VASP, 2 runs (72 atoms): 6,785 to 17,274 s each on 32 vCPUs (AMD EPYC).", "r²SCAN phonons and stiffness of the unstrained crystal, in VASP (36 atoms): 3,722 s on 32 vCPUs (AMD EPYC)."]}